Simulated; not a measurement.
{"series": "The ideal strength of crystals in hydrostatic tension", "what_changes": "the crystal", "about": "These values are gathered from the members' own records, and the series may have further members that aren't given here. A pair of members is compared in the methods that have both. The methods disagree on it if two put it in opposite orders, each by more than any stated margin, and it's otherwise too close to tell if one is within that margin. Signs are counted likewise. A percentage is null where the mean size is within the margin. Agreement between methods doesn't show that they're right.", "quantities": [{"quantity": "the peak stress, in GPa", "methods_and_checks": [{"for": ["LiNbO3-type LiNbO3", "LiNbO3-type LiTaO3", "zinc-blende BAs", "diamond-cubic C", "wurtzite AlN", "corundum-type Al2O3", "zinc-blende AlAs", "diamond-cubic Si", "4H-SiC", "zinc-blende SiC", "β-Si3N4-type Si3N4", "α-quartz SiO2", "wurtzite ZnO", "wurtzite GaN", "β-gallia-type Ga2O3", "zinc-blende GaAs", "zinc-blende GaSb", "diamond-cubic Ge", "polar rhombohedral GeTe", "zinc-blende CdTe", "zinc-blende InP", "zinc-blende InAs", "baddeleyite HfO2"], "about": "The ideal strength is the first peak of the true stress against the engineering strain, along a path that keeps the cell's periodicity and the symmetry that the load leaves. It is an upper bound for a crystal with no defects, and real ones usually fail far below it. Each functional followed its own path in VASP 6.6.1 (a patched build), but any value of HSE06's is an estimate from a single point. Values of this sort haven't been checked against measurements."}, {"for": ["fcc Al", "L1₂ Al3Sc", "rock-salt TiN", "L1₀ TiAl", "C54 TiSi2", "hcp Co", "B2 CoAl", "fluorite-type CoSi2", "B2 NiAl", "MnP-type NiSi", "fcc Cu", "rock-salt ZrN", "rock-salt NbN", "D0₂₂ NbAl3", "bcc Mo", "C11b MoSi2", "fcc Ru", "hcp Ru", "B2 RuAl", "B2 RuSi", "fcc Rh", "bcc Ta", "WC-type TaN", "D0₂₂ TaAl3", "bcc W", "WC-type WC", "C11b WSi2", "fcc Ir", "fluorite-type PtAl2"], "about": "The ideal strength is the first peak of the true stress against the engineering strain, along a path that keeps the cell's periodicity and the symmetry that the load leaves. It is an upper bound for a crystal with no defects, and real ones usually fail far below it. Each functional followed its own path in VASP 6.6.1 (a patched build). Values of this sort haven't been checked against measurements."}], "members": [{"member": "LiNbO3-type LiNbO3", "note": "In r²SCAN the path becomes unstable at about 3.9% strain and 8.65 GPa, which is 92% of its highest stress, by a long elastic wave that runs along about (0.5, 0.9, 0) in x, y and z and moves the atoms along (-0.2, 0.1, 1). Beyond that the crystal would leave this path. It may fail there, or turn into a less symmetric form that carries more, which wasn't followed.", "r2SCAN": 9.43, "PBEsol": 8.68, "RPBE": 5.62, "HSE06": 7.71}, {"member": "LiNbO3-type LiTaO3", "r2SCAN": 10.6, "PBEsol": 9.55, "RPBE": 6.63, "HSE06": 9.01}, {"member": "zinc-blende BAs", "r2SCAN": 23.8, "PBEsol": 23.9, "RPBE": 20.5, "HSE06": 25.2}, {"member": "diamond-cubic C", "r2SCAN": 84.1, "PBEsol": 84.3, "RPBE": 76.7, "HSE06": 89.6}, {"member": "fcc Al", "r2SCAN": 13.6, "PBEsol": 12.6, "RPBE": 11.3}, {"member": "wurtzite AlN", "r2SCAN": 37.7, "PBEsol": 35.5, "RPBE": 32.0, "HSE06": 38.1}, {"member": "corundum-type Al2O3", "note": "In r²SCAN the path becomes unstable at about 9.2% strain and 40.0 GPa, which is 93% of its highest stress, by a long elastic wave that runs along about (1, 0, 0) in x, y and z and moves the atoms along (0, 0.2, -1), or else by a phonon at Γ, which is imaginary in the same test. Beyond that the crystal would leave this path. It may fail there, or turn into a less symmetric form that carries more, which wasn't followed.", "r2SCAN": 42.9, "PBEsol": 39.7, "RPBE": 35.1, "HSE06": 42.6}, {"member": "L1₂ Al3Sc", "note": "In r²SCAN the path becomes unstable at about 11.1% strain and 14.9 GPa, which is 97% of its highest stress, by a soft phonon at q = (0.5, 0.5, 0.5). Beyond that the crystal would leave this path. It may fail there, or turn into a less symmetric form that carries more, which wasn't followed.", "r2SCAN": 15.5, "PBEsol": 15.2, "RPBE": 13.4}, {"member": "zinc-blende AlAs", "r2SCAN": 12.5, "PBEsol": 11.8, "RPBE": 10.1, "HSE06": 12.5}, {"member": "diamond-cubic Si", "r2SCAN": 15.6, "PBEsol": 14.9, "RPBE": 13.3, "HSE06": 16.0}, {"member": "4H-SiC", "r2SCAN": 40.1, "PBEsol": 38.9, "RPBE": 35.3, "HSE06": 41.8}, {"member": "zinc-blende SiC", "r2SCAN": 40.0, "PBEsol": 38.9, "RPBE": 35.3, "HSE06": 41.8}, {"member": "β-Si3N4-type Si3N4", "r2SCAN": 43.9, "PBEsol": 41.4, "RPBE": 37.8, "HSE06": 45.2}, {"member": "α-quartz SiO2", "note": "In r²SCAN the structure changes abruptly, or the stress dips, just past 3.8% strain and 4.08 GPa, so its highest stress may be another form's.", "r2SCAN": 31.5, "PBEsol": 28.8, "RPBE": 27.1, "HSE06": 31.9}, {"member": "rock-salt TiN", "note": "In r²SCAN the path becomes unstable at about 4.8% strain and 30.6 GPa, which is 60% of its highest stress, by a soft phonon at q = (0, 0.5, -0.5). Beyond that the crystal would leave this path. It may fail there, or turn into a less symmetric form that carries more, which wasn't followed. At the highest stress, r²SCAN has a state with moments of up to 0.57 μB that is 5.6 meV an atom lower. On the same structure its stress is about 49.0 GPa, against 50.7 without spin.", "r2SCAN": 50.7, "PBEsol": 51.0, "RPBE": 44.1}, {"member": "L1₀ TiAl", "note": "At the highest stress, r²SCAN has a state with moments of up to 1.1 μB that is 81.2 meV an atom lower. On the same structure its stress is about 19.1 GPa, against 21.6 without spin.", "r2SCAN": 21.6, "PBEsol": 21.5, "RPBE": 19.0}, {"member": "C54 TiSi2", "note": "In r²SCAN the path becomes unstable at about 8.5% strain and 20.4 GPa, which is 98% of its highest stress, by a long elastic wave that runs along about (0.2, -0.7, 0.7) in x, y and z and moves the atoms along (0.2, 0.7, 0.7). Beyond that the crystal would leave this path. It may fail there, or turn into a less symmetric form that carries more, which wasn't followed.", "r2SCAN": 20.8, "PBEsol": 23.1, "RPBE": 19.8}, {"member": "hcp Co", "note": "In PBEsol the path becomes unstable at about 6.3% strain and 28.6 GPa, which is 77% of its highest stress, by a soft phonon at Γ. Beyond that the crystal would leave this path. It may fail there, or turn into a less symmetric form that carries more, which wasn't followed. r²SCAN wrongly puts hcp Co 33 meV an atom above fcc, and in it the basal planes gain about 4 meV an atom by pairing up, even with no load. Where the load's symmetry allows, its path falls into that form, so an early peak of its own is probably the functional's fault.", "PBEsol": 37.3, "r2SCAN": 30.8, "RPBE": 29.5}, {"member": "B2 CoAl", "note": "At the highest stress, r²SCAN has a state with moments of up to 1.6 μB that is 176.9 meV an atom lower. On the same structure its stress is about 25.2 GPa, against 33.9 without spin. That order isn't included.", "r2SCAN": 33.9, "PBEsol": 32.5, "RPBE": 28.2}, {"member": "fluorite-type CoSi2", "r2SCAN": 29.0, "PBEsol": 28.7, "RPBE": 24.7}, {"member": "B2 NiAl", "note": "In r²SCAN the path becomes unstable at about 9.6% strain and 26.7 GPa, which is 91% of its highest stress, by a soft phonon at q = (0.25, 0.25, 0.25). Beyond that the crystal would leave this path. It may fail there, or turn into a less symmetric form that carries more, which wasn't followed.", "r2SCAN": 29.4, "PBEsol": 28.4, "RPBE": 24.3}, {"member": "MnP-type NiSi", "note": "In r²SCAN the path becomes unstable at about 7.9% strain and 23.5 GPa, which is 93% of its highest stress, by a long elastic wave that runs along about (0, -1, 0) in x, y and z and moves the atoms along (0, 0, 1). Beyond that the crystal would leave this path. It may fail there, or turn into a less symmetric form that carries more, which wasn't followed. ", "r2SCAN": 25.4, "PBEsol": 26.2, "RPBE": 22.2}, {"member": "fcc Cu", "r2SCAN": 23.3, "PBEsol": 24.2, "RPBE": 17.6}, {"member": "wurtzite ZnO", "r2SCAN": 22.9, "PBEsol": 21.8, "RPBE": 16.1, "HSE06": 21.7}, {"member": "wurtzite GaN", "r2SCAN": 31.0, "PBEsol": 29.5, "RPBE": 24.3, "HSE06": 32.0}, {"member": "β-gallia-type Ga2O3", "note": "In r²SCAN the path becomes unstable at about 3.6% strain and 15.4 GPa, which is 83% of its highest stress, by a long elastic wave that runs along about (1, 0, 0) in x, y and z and moves the atoms along (0, 0.3, -1). Beyond that the crystal would leave this path. It may fail there, or turn into a less symmetric form that carries more, which wasn't followed.", "r2SCAN": 18.4, "PBEsol": 16.9, "RPBE": 11.5, "HSE06": 18.0}, {"member": "zinc-blende GaAs", "r2SCAN": 11.1, "PBEsol": 10.6, "RPBE": 8.3, "HSE06": 11.1}, {"member": "zinc-blende GaSb", "r2SCAN": 8.02, "PBEsol": 7.81, "RPBE": 5.94, "HSE06": 8.1}, {"member": "diamond-cubic Ge", "r2SCAN": 10.8, "PBEsol": 10.4, "RPBE": 8.27, "HSE06": 10.8}, {"member": "polar rhombohedral GeTe", "note": "HSE06's estimate is rough, since on its coarser k-mesh the same estimate of r²SCAN's own stress is 28% off. The functionals peak at very different strains, so they may not fail in the same way.", "r2SCAN": 1.7, "PBEsol": 3.98, "RPBE": 0.91, "HSE06": 2.04}, {"member": "rock-salt ZrN", "note": "In r²SCAN the path becomes unstable at about 6.8% strain and 33.7 GPa, which is 76% of its highest stress, by a soft phonon at q = (0, 0.5, -0.5). Beyond that the crystal would leave this path. It may fail there, or turn into a less symmetric form that carries more, which wasn't followed.", "r2SCAN": 44.3, "PBEsol": 44.8, "RPBE": 39.2}, {"member": "rock-salt NbN", "note": "In r²SCAN this structure is unstable, or nearly so, even with no load: its lowest phonon is 10.63i THz at q = (1, 0, 0), and its stiffness's least eigenvalue 65 GPa. So the values are those of a crystal that may distort only as far as its cell and symmetry allow.", "r2SCAN": 53.0, "PBEsol": 54.3, "RPBE": 47.2}, {"member": "D0₂₂ NbAl3", "r2SCAN": 23.4, "PBEsol": 22.8, "RPBE": 20.5}, {"member": "bcc Mo", "note": "In r²SCAN the path becomes unstable at about 5.9% strain and 32.5 GPa, which is 72% of its highest stress, by a soft phonon at q = (1, 0, 0). Beyond that the crystal would leave this path. It may fail there, or turn into a less symmetric form that carries more, which wasn't followed.", "r2SCAN": 45.4, "PBEsol": 46.5, "RPBE": 40.6}, {"member": "C11b MoSi2", "r2SCAN": 32.7, "PBEsol": 33.5, "RPBE": 29.7}, {"member": "fcc Ru", "note": "In r²SCAN the path becomes unstable at about 2.7% strain and 21.2 GPa, which is 43% of its highest stress, by a soft phonon at q = (1, 0, 0). Beyond that the crystal would leave this path. It may fail there, or turn into a less symmetric form that carries more, which wasn't followed. At the highest stress, r²SCAN has a state with moments of up to 1.04 μB that is 83.5 meV an atom lower. On the same structure its stress is about 43.3 GPa, against 48.8 without spin.", "r2SCAN": 48.8, "PBEsol": 50.3, "RPBE": 41.8}, {"member": "hcp Ru", "note": "In r²SCAN the path becomes unstable at about 8.1% strain and 44.3 GPa, which is 90% of its highest stress, by a soft phonon at q = (0, 0.333, 0). Beyond that the crystal would leave this path. It may fail there, or turn into a less symmetric form that carries more, which wasn't followed.", "r2SCAN": 49.4, "PBEsol": 50.9, "RPBE": 42.4}, {"member": "B2 RuAl", "note": "In r²SCAN the path becomes unstable at about 11.8% strain and 35.2 GPa, which is 97% of its highest stress, by a soft phonon at q = (0.5, 0.5, 0.5). Beyond that the crystal would leave this path. It may fail there, or turn into a less symmetric form that carries more, which wasn't followed. At the highest stress, r²SCAN has a state with moments of up to 0.5 μB that is 8.3 meV an atom lower. On the same structure its stress is about 36.0 GPa, against 36.2 without spin.", "r2SCAN": 36.2, "PBEsol": 35.7, "RPBE": 31.1}, {"member": "B2 RuSi", "note": "In r²SCAN the path becomes unstable at about 5.9% strain and 31.7 GPa, which is 77% of its highest stress, by a soft phonon at Γ. Beyond that the crystal would leave this path. It may fail there, or turn into a less symmetric form that carries more, which wasn't followed.", "r2SCAN": 41.4, "PBEsol": 42.1, "RPBE": 36.4}, {"member": "fcc Rh", "note": "In r²SCAN the path becomes unstable at about 8.8% strain and 36.3 GPa, which is 94% of its highest stress, by a soft phonon at q = (0, 0.5, -0.5). Beyond that the crystal would leave this path. It may fail there, or turn into a less symmetric form that carries more, which wasn't followed. At the highest stress, r²SCAN has a state with moments of up to 1.51 μB that is 123.5 meV an atom lower. On the same structure its stress is about 32.2 GPa, against 38.7 without spin.", "r2SCAN": 38.7, "PBEsol": 41.2, "RPBE": 32.4}, {"member": "zinc-blende CdTe", "note": "In r²SCAN the path becomes unstable at about 11.4% strain and 6.1 GPa, which is 97% of its highest stress, by a long elastic wave that runs along about (1, 0, 0) in x, y and z and moves the atoms along (0, 1, 0). Beyond that the crystal would leave this path. It may fail there, or turn into a less symmetric form that carries more, which wasn't followed.", "r2SCAN": 6.29, "PBEsol": 6.26, "RPBE": 4.55, "HSE06": 6.24}, {"member": "zinc-blende InP", "r2SCAN": 10.4, "PBEsol": 10.1, "RPBE": 7.95, "HSE06": 10.7}, {"member": "zinc-blende InAs", "r2SCAN": 8.71, "PBEsol": 8.39, "RPBE": 6.39, "HSE06": 8.79}, {"member": "baddeleyite HfO2", "note": "The functionals peak at very different strains, so they may not fail in the same way.", "r2SCAN": 14.6, "PBEsol": 14.4, "RPBE": 7.49, "HSE06": 13.8}, {"member": "bcc Ta", "note": "In r²SCAN the path becomes unstable at about 6.2% strain and 26.2 GPa, which is 68% of its highest stress, by a soft phonon at q = (0.5, 0.5, 0). Beyond that the crystal would leave this path. It may fail there, or turn into a less symmetric form that carries more, which wasn't followed.", "r2SCAN": 38.4, "PBEsol": 38.5, "RPBE": 34.4}, {"member": "WC-type TaN", "note": "In r²SCAN the path becomes unstable at about 10.2% strain and 55.4 GPa, which is 93% of its highest stress, by a soft phonon at q = (0, 0.5, 0.5). Beyond that the crystal would leave this path. It may fail there, or turn into a less symmetric form that carries more, which wasn't followed.", "r2SCAN": 59.8, "PBEsol": 59.5, "RPBE": 52.4}, {"member": "D0₂₂ TaAl3", "r2SCAN": 24.6, "PBEsol": 23.6, "RPBE": 21.4}, {"member": "bcc W", "note": "In r²SCAN the path becomes unstable at about 10.2% strain and 50.1 GPa, which is 93% of its highest stress, by a soft phonon at q = (0.5, 0.5, 0). Beyond that the crystal would leave this path. It may fail there, or turn into a less symmetric form that carries more, which wasn't followed.", "r2SCAN": 54.1, "PBEsol": 54.2, "RPBE": 48.6}, {"member": "WC-type WC", "note": "In r²SCAN the path becomes unstable at about 10.8% strain and 63.1 GPa, which is 94% of its highest stress, by a soft phonon at Γ. Beyond that the crystal would leave this path. It may fail there, or turn into a less symmetric form that carries more, which wasn't followed.", "r2SCAN": 66.8, "PBEsol": 67.2, "RPBE": 60.3}, {"member": "C11b WSi2", "note": "In r²SCAN the path becomes unstable at about 9.0% strain and 33.2 GPa, which is 93% of its highest stress, by a soft phonon at q = (0.5, 0, 0.5). Beyond that the crystal would leave this path. It may fail there, or turn into a less symmetric form that carries more, which wasn't followed.", "r2SCAN": 35.5, "PBEsol": 35.7, "RPBE": 32.0}, {"member": "fcc Ir", "note": "In r²SCAN the path becomes unstable at about 7.1% strain and 45.2 GPa, which is 86% of its highest stress, by a soft phonon at q = (0, 0.5, -0.5). Beyond that the crystal would leave this path. It may fail there, or turn into a less symmetric form that carries more, which wasn't followed.", "r2SCAN": 52.7, "PBEsol": 54.3, "RPBE": 45.5}, {"member": "fluorite-type PtAl2", "note": "In r²SCAN the path becomes unstable at about 10.3% strain and 21.3 GPa, which is 95% of its highest stress, by a soft phonon at q = (0.5, 0.5, -0.5). Beyond that the crystal would leave this path. It may fail there, or turn into a less symmetric form that carries more, which wasn't followed.", "r2SCAN": 22.3, "PBEsol": 21.6, "RPBE": 18.6}], "agreement": {"margin": 0.2, "all methods": {"on_each_member's_sign": {"agree": 52, "disagree": 0}, "on_each_pair's_order": {"agree": 1266, "disagree": 40, "too_close_to_tell": 20}}, "PBEsol against r2SCAN": {"on_each_member's_sign": {"agree": 52, "disagree": 0}, "on_each_pair's_order": {"agree": 1287, "disagree": 21, "too_close_to_tell": 18}, "mean_difference": -0.0708, "mean_absolute_difference_as_percent_of_the_mean_size": 3.4, "mean_absolute_difference_in_changes_between_members_as_percent_of_their_mean_size": 8.0}, "RPBE against r2SCAN": {"on_each_member's_sign": {"agree": 52, "disagree": 0}, "on_each_pair's_order": {"agree": 1286, "disagree": 26, "too_close_to_tell": 14}, "mean_difference": -4.46, "mean_absolute_difference_as_percent_of_the_mean_size": 14.5, "mean_absolute_difference_in_changes_between_members_as_percent_of_their_mean_size": 11.5}, "HSE06 against r2SCAN": {"on_each_member's_sign": {"agree": 23, "disagree": 0}, "on_each_pair's_order": {"agree": 246, "disagree": 2, "too_close_to_tell": 5}, "mean_difference": 0.376, "mean_absolute_difference_as_percent_of_the_mean_size": 3.9, "mean_absolute_difference_in_changes_between_members_as_percent_of_their_mean_size": 7.4}}}, {"quantity": "the strain at the peak, in per cent", "methods_and_checks": [{"for": ["LiNbO3-type LiNbO3", "LiNbO3-type LiTaO3", "zinc-blende BAs", "diamond-cubic C", "wurtzite AlN", "corundum-type Al2O3", "zinc-blende AlAs", "diamond-cubic Si", "4H-SiC", "zinc-blende SiC", "β-Si3N4-type Si3N4", "α-quartz SiO2", "wurtzite ZnO", "wurtzite GaN", "β-gallia-type Ga2O3", "zinc-blende GaAs", "zinc-blende GaSb", "diamond-cubic Ge", "polar rhombohedral GeTe", "zinc-blende CdTe", "zinc-blende InP", "zinc-blende InAs", "baddeleyite HfO2"], "about": "The ideal strength is the first peak of the true stress against the engineering strain, along a path that keeps the cell's periodicity and the symmetry that the load leaves. It is an upper bound for a crystal with no defects, and real ones usually fail far below it. Each functional followed its own path in VASP 6.6.1 (a patched build), but any value of HSE06's is an estimate from a single point. Values of this sort haven't been checked against measurements."}, {"for": ["fcc Al", "L1₂ Al3Sc", "rock-salt TiN", "L1₀ TiAl", "C54 TiSi2", "hcp Co", "B2 CoAl", "fluorite-type CoSi2", "B2 NiAl", "MnP-type NiSi", "fcc Cu", "rock-salt ZrN", "rock-salt NbN", "D0₂₂ NbAl3", "bcc Mo", "C11b MoSi2", "fcc Ru", "hcp Ru", "B2 RuAl", "B2 RuSi", "fcc Rh", "bcc Ta", "WC-type TaN", "D0₂₂ TaAl3", "bcc W", "WC-type WC", "C11b WSi2", "fcc Ir", "fluorite-type PtAl2"], "about": "The ideal strength is the first peak of the true stress against the engineering strain, along a path that keeps the cell's periodicity and the symmetry that the load leaves. It is an upper bound for a crystal with no defects, and real ones usually fail far below it. Each functional followed its own path in VASP 6.6.1 (a patched build). Values of this sort haven't been checked against measurements."}], "members": [{"member": "LiNbO3-type LiNbO3", "note": "In r²SCAN the path becomes unstable at about 3.9% strain and 8.65 GPa, which is 92% of its highest stress, by a long elastic wave that runs along about (0.5, 0.9, 0) in x, y and z and moves the atoms along (-0.2, 0.1, 1). Beyond that the crystal would leave this path. It may fail there, or turn into a less symmetric form that carries more, which wasn't followed.", "r2SCAN": 6.0, "PBEsol": 5.0, "RPBE": 4.7}, {"member": "LiNbO3-type LiTaO3", "r2SCAN": 5.4, "PBEsol": 5.0, "RPBE": 5.0}, {"member": "zinc-blende BAs", "r2SCAN": 16.0, "PBEsol": 16.0, "RPBE": 16.0}, {"member": "diamond-cubic C", "r2SCAN": 18.0, "PBEsol": 18.0, "RPBE": 16.0}, {"member": "fcc Al", "r2SCAN": 12.0, "PBEsol": 14.0, "RPBE": 14.0}, {"member": "wurtzite AlN", "r2SCAN": 13.5, "PBEsol": 14.0, "RPBE": 13.0}, {"member": "corundum-type Al2O3", "note": "In r²SCAN the path becomes unstable at about 9.2% strain and 40.0 GPa, which is 93% of its highest stress, by a long elastic wave that runs along about (1, 0, 0) in x, y and z and moves the atoms along (0, 0.2, -1), or else by a phonon at Γ, which is imaginary in the same test. Beyond that the crystal would leave this path. It may fail there, or turn into a less symmetric form that carries more, which wasn't followed.", "r2SCAN": 12.0, "PBEsol": 12.0, "RPBE": 10.9}, {"member": "L1₂ Al3Sc", "note": "In r²SCAN the path becomes unstable at about 11.1% strain and 14.9 GPa, which is 97% of its highest stress, by a soft phonon at q = (0.5, 0.5, 0.5). Beyond that the crystal would leave this path. It may fail there, or turn into a less symmetric form that carries more, which wasn't followed.", "r2SCAN": 14.0, "PBEsol": 16.0, "RPBE": 16.0}, {"member": "zinc-blende AlAs", "r2SCAN": 16.0, "PBEsol": 16.0, "RPBE": 14.0}, {"member": "diamond-cubic Si", "r2SCAN": 14.0, "PBEsol": 14.0, "RPBE": 14.0}, {"member": "4H-SiC", "r2SCAN": 16.0, "PBEsol": 16.0, "RPBE": 16.0}, {"member": "zinc-blende SiC", "r2SCAN": 16.0, "PBEsol": 16.0, "RPBE": 16.0}, {"member": "β-Si3N4-type Si3N4", "r2SCAN": 13.0, "PBEsol": 13.0, "RPBE": 12.5}, {"member": "α-quartz SiO2", "note": "In r²SCAN the structure changes abruptly, or the stress dips, just past 3.8% strain and 4.08 GPa, so its highest stress may be another form's.", "r2SCAN": 18.5, "PBEsol": 17.3, "RPBE": 15.2}, {"member": "rock-salt TiN", "note": "In r²SCAN the path becomes unstable at about 4.8% strain and 30.6 GPa, which is 60% of its highest stress, by a soft phonon at q = (0, 0.5, -0.5). Beyond that the crystal would leave this path. It may fail there, or turn into a less symmetric form that carries more, which wasn't followed. At the highest stress, r²SCAN has a state with moments of up to 0.57 μB that is 5.6 meV an atom lower. On the same structure its stress is about 49.0 GPa, against 50.7 without spin.", "r2SCAN": 16.0, "PBEsol": 16.0, "RPBE": 16.0}, {"member": "L1₀ TiAl", "note": "At the highest stress, r²SCAN has a state with moments of up to 1.1 μB that is 81.2 meV an atom lower. On the same structure its stress is about 19.1 GPa, against 21.6 without spin.", "r2SCAN": 16.0, "PBEsol": 16.0, "RPBE": 16.0}, {"member": "C54 TiSi2", "note": "In r²SCAN the path becomes unstable at about 8.5% strain and 20.4 GPa, which is 98% of its highest stress, by a long elastic wave that runs along about (0.2, -0.7, 0.7) in x, y and z and moves the atoms along (0.2, 0.7, 0.7). Beyond that the crystal would leave this path. It may fail there, or turn into a less symmetric form that carries more, which wasn't followed.", "r2SCAN": 9.0, "PBEsol": 14.0, "RPBE": 14.0}, {"member": "hcp Co", "note": "In PBEsol the path becomes unstable at about 6.3% strain and 28.6 GPa, which is 77% of its highest stress, by a soft phonon at Γ. Beyond that the crystal would leave this path. It may fail there, or turn into a less symmetric form that carries more, which wasn't followed. r²SCAN wrongly puts hcp Co 33 meV an atom above fcc, and in it the basal planes gain about 4 meV an atom by pairing up, even with no load. Where the load's symmetry allows, its path falls into that form, so an early peak of its own is probably the functional's fault.", "PBEsol": 14.0, "r2SCAN": 10.0, "RPBE": 14.0}, {"member": "B2 CoAl", "note": "At the highest stress, r²SCAN has a state with moments of up to 1.6 μB that is 176.9 meV an atom lower. On the same structure its stress is about 25.2 GPa, against 33.9 without spin. That order isn't included.", "r2SCAN": 16.0, "PBEsol": 16.0, "RPBE": 16.0}, {"member": "fluorite-type CoSi2", "r2SCAN": 14.0, "PBEsol": 14.0, "RPBE": 14.0}, {"member": "B2 NiAl", "note": "In r²SCAN the path becomes unstable at about 9.6% strain and 26.7 GPa, which is 91% of its highest stress, by a soft phonon at q = (0.25, 0.25, 0.25). Beyond that the crystal would leave this path. It may fail there, or turn into a less symmetric form that carries more, which wasn't followed.", "r2SCAN": 16.0, "PBEsol": 16.0, "RPBE": 14.0}, {"member": "MnP-type NiSi", "note": "In r²SCAN the path becomes unstable at about 7.9% strain and 23.5 GPa, which is 93% of its highest stress, by a long elastic wave that runs along about (0, -1, 0) in x, y and z and moves the atoms along (0, 0, 1). Beyond that the crystal would leave this path. It may fail there, or turn into a less symmetric form that carries more, which wasn't followed. ", "r2SCAN": 10.0, "PBEsol": 10.0, "RPBE": 11.0}, {"member": "fcc Cu", "r2SCAN": 14.0, "PBEsol": 14.0, "RPBE": 14.0}, {"member": "wurtzite ZnO", "r2SCAN": 10.2, "PBEsol": 10.0, "RPBE": 8.2}, {"member": "wurtzite GaN", "r2SCAN": 12.5, "PBEsol": 12.5, "RPBE": 11.5}, {"member": "β-gallia-type Ga2O3", "note": "In r²SCAN the path becomes unstable at about 3.6% strain and 15.4 GPa, which is 83% of its highest stress, by a long elastic wave that runs along about (1, 0, 0) in x, y and z and moves the atoms along (0, 0.3, -1). Beyond that the crystal would leave this path. It may fail there, or turn into a less symmetric form that carries more, which wasn't followed.", "r2SCAN": 4.8, "PBEsol": 4.8, "RPBE": 3.5}, {"member": "zinc-blende GaAs", "r2SCAN": 14.0, "PBEsol": 14.0, "RPBE": 14.0}, {"member": "zinc-blende GaSb", "r2SCAN": 14.0, "PBEsol": 14.0, "RPBE": 14.0}, {"member": "diamond-cubic Ge", "r2SCAN": 16.0, "PBEsol": 16.0, "RPBE": 16.0}, {"member": "polar rhombohedral GeTe", "note": "HSE06's estimate is rough, since on its coarser k-mesh the same estimate of r²SCAN's own stress is 28% off. The functionals peak at very different strains, so they may not fail in the same way.", "r2SCAN": 4.4, "PBEsol": 6.7, "RPBE": 3.0}, {"member": "rock-salt ZrN", "note": "In r²SCAN the path becomes unstable at about 6.8% strain and 33.7 GPa, which is 76% of its highest stress, by a soft phonon at q = (0, 0.5, -0.5). Beyond that the crystal would leave this path. It may fail there, or turn into a less symmetric form that carries more, which wasn't followed.", "r2SCAN": 16.0, "PBEsol": 16.0, "RPBE": 16.0}, {"member": "rock-salt NbN", "note": "In r²SCAN this structure is unstable, or nearly so, even with no load: its lowest phonon is 10.63i THz at q = (1, 0, 0), and its stiffness's least eigenvalue 65 GPa. So the values are those of a crystal that may distort only as far as its cell and symmetry allow.", "r2SCAN": 16.0, "PBEsol": 16.0, "RPBE": 16.0}, {"member": "D0₂₂ NbAl3", "r2SCAN": 16.0, "PBEsol": 16.0, "RPBE": 16.0}, {"member": "bcc Mo", "note": "In r²SCAN the path becomes unstable at about 5.9% strain and 32.5 GPa, which is 72% of its highest stress, by a soft phonon at q = (1, 0, 0). Beyond that the crystal would leave this path. It may fail there, or turn into a less symmetric form that carries more, which wasn't followed.", "r2SCAN": 16.0, "PBEsol": 16.0, "RPBE": 16.0}, {"member": "C11b MoSi2", "r2SCAN": 12.0, "PBEsol": 12.0, "RPBE": 12.0}, {"member": "fcc Ru", "note": "In r²SCAN the path becomes unstable at about 2.7% strain and 21.2 GPa, which is 43% of its highest stress, by a soft phonon at q = (1, 0, 0). Beyond that the crystal would leave this path. It may fail there, or turn into a less symmetric form that carries more, which wasn't followed. At the highest stress, r²SCAN has a state with moments of up to 1.04 μB that is 83.5 meV an atom lower. On the same structure its stress is about 43.3 GPa, against 48.8 without spin.", "r2SCAN": 14.0, "PBEsol": 14.0, "RPBE": 14.0}, {"member": "hcp Ru", "note": "In r²SCAN the path becomes unstable at about 8.1% strain and 44.3 GPa, which is 90% of its highest stress, by a soft phonon at q = (0, 0.333, 0). Beyond that the crystal would leave this path. It may fail there, or turn into a less symmetric form that carries more, which wasn't followed.", "r2SCAN": 14.0, "PBEsol": 14.0, "RPBE": 14.0}, {"member": "B2 RuAl", "note": "In r²SCAN the path becomes unstable at about 11.8% strain and 35.2 GPa, which is 97% of its highest stress, by a soft phonon at q = (0.5, 0.5, 0.5). Beyond that the crystal would leave this path. It may fail there, or turn into a less symmetric form that carries more, which wasn't followed. At the highest stress, r²SCAN has a state with moments of up to 0.5 μB that is 8.3 meV an atom lower. On the same structure its stress is about 36.0 GPa, against 36.2 without spin.", "r2SCAN": 16.0, "PBEsol": 16.0, "RPBE": 14.0}, {"member": "B2 RuSi", "note": "In r²SCAN the path becomes unstable at about 5.9% strain and 31.7 GPa, which is 77% of its highest stress, by a soft phonon at Γ. Beyond that the crystal would leave this path. It may fail there, or turn into a less symmetric form that carries more, which wasn't followed.", "r2SCAN": 14.0, "PBEsol": 14.0, "RPBE": 14.0}, {"member": "fcc Rh", "note": "In r²SCAN the path becomes unstable at about 8.8% strain and 36.3 GPa, which is 94% of its highest stress, by a soft phonon at q = (0, 0.5, -0.5). Beyond that the crystal would leave this path. It may fail there, or turn into a less symmetric form that carries more, which wasn't followed. At the highest stress, r²SCAN has a state with moments of up to 1.51 μB that is 123.5 meV an atom lower. On the same structure its stress is about 32.2 GPa, against 38.7 without spin.", "r2SCAN": 12.0, "PBEsol": 14.0, "RPBE": 12.0}, {"member": "zinc-blende CdTe", "note": "In r²SCAN the path becomes unstable at about 11.4% strain and 6.1 GPa, which is 97% of its highest stress, by a long elastic wave that runs along about (1, 0, 0) in x, y and z and moves the atoms along (0, 1, 0). Beyond that the crystal would leave this path. It may fail there, or turn into a less symmetric form that carries more, which wasn't followed.", "r2SCAN": 14.0, "PBEsol": 14.0, "RPBE": 14.0}, {"member": "zinc-blende InP", "r2SCAN": 14.0, "PBEsol": 14.0, "RPBE": 14.0}, {"member": "zinc-blende InAs", "r2SCAN": 14.0, "PBEsol": 14.0, "RPBE": 14.0}, {"member": "baddeleyite HfO2", "note": "The functionals peak at very different strains, so they may not fail in the same way.", "r2SCAN": 3.0, "PBEsol": 3.0, "RPBE": 1.7}, {"member": "bcc Ta", "note": "In r²SCAN the path becomes unstable at about 6.2% strain and 26.2 GPa, which is 68% of its highest stress, by a soft phonon at q = (0.5, 0.5, 0). Beyond that the crystal would leave this path. It may fail there, or turn into a less symmetric form that carries more, which wasn't followed.", "r2SCAN": 18.0, "PBEsol": 18.0, "RPBE": 16.0}, {"member": "WC-type TaN", "note": "In r²SCAN the path becomes unstable at about 10.2% strain and 55.4 GPa, which is 93% of its highest stress, by a soft phonon at q = (0, 0.5, 0.5). Beyond that the crystal would leave this path. It may fail there, or turn into a less symmetric form that carries more, which wasn't followed.", "r2SCAN": 16.0, "PBEsol": 16.0, "RPBE": 16.0}, {"member": "D0₂₂ TaAl3", "r2SCAN": 16.0, "PBEsol": 16.0, "RPBE": 16.0}, {"member": "bcc W", "note": "In r²SCAN the path becomes unstable at about 10.2% strain and 50.1 GPa, which is 93% of its highest stress, by a soft phonon at q = (0.5, 0.5, 0). Beyond that the crystal would leave this path. It may fail there, or turn into a less symmetric form that carries more, which wasn't followed.", "r2SCAN": 16.0, "PBEsol": 16.0, "RPBE": 16.0}, {"member": "WC-type WC", "note": "In r²SCAN the path becomes unstable at about 10.8% strain and 63.1 GPa, which is 94% of its highest stress, by a soft phonon at Γ. Beyond that the crystal would leave this path. It may fail there, or turn into a less symmetric form that carries more, which wasn't followed.", "r2SCAN": 16.0, "PBEsol": 16.0, "RPBE": 16.0}, {"member": "C11b WSi2", "note": "In r²SCAN the path becomes unstable at about 9.0% strain and 33.2 GPa, which is 93% of its highest stress, by a soft phonon at q = (0.5, 0, 0.5). Beyond that the crystal would leave this path. It may fail there, or turn into a less symmetric form that carries more, which wasn't followed.", "r2SCAN": 12.0, "PBEsol": 12.0, "RPBE": 12.0}, {"member": "fcc Ir", "note": "In r²SCAN the path becomes unstable at about 7.1% strain and 45.2 GPa, which is 86% of its highest stress, by a soft phonon at q = (0, 0.5, -0.5). Beyond that the crystal would leave this path. It may fail there, or turn into a less symmetric form that carries more, which wasn't followed.", "r2SCAN": 14.0, "PBEsol": 14.0, "RPBE": 12.0}, {"member": "fluorite-type PtAl2", "note": "In r²SCAN the path becomes unstable at about 10.3% strain and 21.3 GPa, which is 95% of its highest stress, by a soft phonon at q = (0.5, 0.5, -0.5). Beyond that the crystal would leave this path. It may fail there, or turn into a less symmetric form that carries more, which wasn't followed.", "r2SCAN": 14.0, "PBEsol": 14.0, "RPBE": 14.0}], "agreement": {"margin": 2.0, "all methods": {"on_each_member's_sign": {"agree": 51, "disagree": 0, "too_close_to_tell": 1}, "on_each_pair's_order": {"agree": 412, "disagree": 3, "too_close_to_tell": 911}}, "PBEsol against r2SCAN": {"on_each_member's_sign": {"agree": 52, "disagree": 0}, "on_each_pair's_order": {"agree": 470, "disagree": 0, "too_close_to_tell": 856}, "mean_difference": 0.288, "mean_absolute_difference_as_percent_of_the_mean_size": 2.9, "mean_absolute_difference_in_changes_between_members_as_percent_of_their_mean_size": 20.2}, "RPBE against r2SCAN": {"on_each_member's_sign": {"agree": 51, "disagree": 0, "too_close_to_tell": 1}, "on_each_pair's_order": {"agree": 444, "disagree": 3, "too_close_to_tell": 879}, "mean_difference": -0.233, "mean_absolute_difference_as_percent_of_the_mean_size": 5.7, "mean_absolute_difference_in_changes_between_members_as_percent_of_their_mean_size": 35.4}}}]}